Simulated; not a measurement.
{"property": "segregation of a dopant, solute or vacancy to a planar fault", "host": "GaSb", "host_structure": "zinc-blende", "fault": "intrinsic stacking fault on (1 1 1)", "guest": "Tl on a site of Ga, neutral", "series": ["Guests on sites of Ga at the intrinsic stacking fault on (1 1 1) in zinc-blende GaSb"], "definition": "A segregation energy is that of the cell with the guest at a site, less that with it at the reference, 13.7 Å from the fault's middle. A negative one means that the fault binds the guest. The record is for this charge alone, which needn't be the stable one.", "method": "r²SCAN, with plane waves and PAW, in a fixed periodic cell of 192 sites, in which the faults lie 28 Å apart and the guest 15.0 Å from its images. The learned potential PET-MAD, which knows no charge, relaxed 20 starts, with the guest or its neighbours pushed off each site. r²SCAN relaxed every atom, from each ideal site, shaken and without symmetry. The plane waves faded out smoothly about a cutoff of 360 eV, with Gaussian smearing of 0.01 eV, and energies are taken to zero width. The k-mesh was 2×2×1, shifted off Γ. The DFT code's search for lower electronic states ran on each final structure, and included magnetic ones. HSE06 and PBEsol repeated the main sites as single points on r²SCAN's structures, at 300 and 300 eV. The structures were scaled by 0.997 for PBEsol, which brings the pure host to that functional's own volume. There is no spin–orbit coupling, and no vibration or temperature. Neighbours are listed out to 3.24 Å, or to 1.22 times the nearest one's distance if that is more.", "known_errors": "No segregation energy has been checked against a measurement. Wider or longer cells moved ten guests' energies by 0.003 eV (3%) on average, and at most by 0.019. A search with about three times the starts, and harder shakes, changed one of 32 cases drawn at random by over 0.01 eV: an interstitial H, by 0.08. None of those guests had a lone pair.", "segregation_energy_on_the_site_nearest_the_fault's_middle_eV": {"r2SCAN": -0.032, "HSE06": -0.025, "PBEsol": -0.026}, "agreement": "The methods agree on the sign. They span 0.007, or 25% of their mean size.", "sites": [{"height_ang": 0.45, "segregation_energy_eV": {"r2SCAN": -0.032, "HSE06": -0.025, "PBEsol": -0.026}, "r2SCAN": {"without_the_guest": {"stacking": "hexagonal", "neighbours_ang": "3 Sb at 2.658, 1 Sb at 2.669", "bader_charge_e": 0.38}, "neighbours_ang": "4 Sb at 2.832", "move_off_the_site_ang": 0.01, "bader_charge_e": 0.12, "gap_on_a_mesh_that_misses_the_band_edges_eV": 1.03}}, {"height_ang": -3.12, "segregation_energy_eV": {"r2SCAN": -0.024, "HSE06": -0.021, "PBEsol": -0.021}, "r2SCAN": {"without_the_guest": {"stacking": "hexagonal", "neighbours_ang": "3 Sb at 2.656, 1 Sb at 2.670", "bader_charge_e": 0.38}, "neighbours_ang": "3 Sb at 2.826, 1 Sb at 2.836", "move_off_the_site_ang": 0.0, "bader_charge_e": 0.12, "gap_on_a_mesh_that_misses_the_band_edges_eV": 1.04}}, {"height_ang": 4.0, "segregation_energy_eV": {"r2SCAN": -0.005}, "r2SCAN": {"without_the_guest": {"stacking": "cubic", "neighbours_ang": "4 Sb at 2.656", "bader_charge_e": 0.38}, "neighbours_ang": "1 Sb at 2.822, 3 Sb at 2.828", "move_off_the_site_ang": 0.01, "bader_charge_e": 0.12, "gap_on_a_mesh_that_misses_the_band_edges_eV": 1.03}}, {"height_ang": 11.08, "segregation_energy_eV": {"r2SCAN": 0.0}, "r2SCAN": {"without_the_guest": {"stacking": "cubic", "neighbours_ang": "4 Sb at 2.655", "bader_charge_e": 0.38}, "neighbours_ang": "4 Sb at 2.824", "move_off_the_site_ang": 0.0, "bader_charge_e": 0.11, "gap_on_a_mesh_that_misses_the_band_edges_eV": 1.05}}, {"height_ang": -13.74, "role": "the reference", "stands_at_eV": 0.0, "r2SCAN": {"without_the_guest": {"stacking": "cubic", "neighbours_ang": "4 Sb at 2.655", "bader_charge_e": 0.38}, "neighbours_ang": "4 Sb at 2.824", "move_off_the_site_ang": 0.0, "bader_charge_e": 0.11, "gap_on_a_mesh_that_misses_the_band_edges_eV": 1.06}}], "change_in_the_fault's_energy_for_each_percent_of_those_sites_mJ_per_m2": {"about": "It's an estimate for dilute guests spread at random, with no segregation. One part sums the energies on the 3 atomic planes of Ga nearest the fault, and is uncertain by about 0.1, from the reference alone. The other is from the clean fault's energies in the DFT code under biaxial strains of ±2%, as each per cent changes the lattice by +0.086%, taken as alike along all axes.", "r2SCAN": -0.1, "its_parts": {"from_the_sites": -0.6, "from_the_lattice": 0.5}}, "relaxation_volume_at_the_reference_from_the_cell's_pressure_r2SCAN_ang3": 14.9, "clean_fault_r2SCAN": {"energy_mJ_per_m2": 48.8, "expansion_along_the_normal_ang": 0.031, "volume_for_each_site_ang3": 28.86}, "perfect_crystal_r2SCAN": {"space_group": "F-43m (216)", "unstrained_cell_to_which_the_indices_refer": {"a_ang": 6.132, "b_ang": 6.132, "c_ang": 6.132, "alpha": 90.0, "beta": 90.0, "gamma": 90.0}, "bulk_modulus_at_fixed_shape_and_sites_GPa": 54, "unstrained_gap_eV": 0.42}, "structures_r2SCAN": {"about": "The atoms are those nearest the guest, in Å from it, with z along the fault's normal.", "cell_ang": [[13.009, -7.511, 0.0], [0.0, 15.021, 0.0], [0.0, 0.0, 28.356]], "at_a_height_of_0.45_ang": ["Tl 0.000 0.000 0.000", "Sb -2.305 -1.333 -0.961", "Sb -0.002 2.663 -0.962", "Sb 2.305 -1.335 -0.961", "Sb 0.000 -0.003 2.834", "Ga 2.184 3.795 -0.014", "Ga 4.379 -0.009 -0.014", "Ga -2.190 3.793 -0.014", "Ga 2.192 -3.796 -0.013", "Ga -4.382 -0.009 -0.014", "Ga -2.198 -3.794 -0.014", "Ga 0.001 2.528 3.586", "Ga -2.192 -1.269 3.585", "Ga 2.193 -1.269 3.586", "Ga -0.001 2.529 -3.614", "Ga 2.191 -1.268 -3.613", "Ga -2.193 -1.269 -3.613", "Sb -0.002 -0.003 -4.441"], "at_the_reference": ["Tl 0.000 0.000 0.000", "Sb 2.304 1.331 -0.943", "Sb 0.000 -2.661 -0.943", "Sb -2.305 1.331 -0.944", "Sb 0.000 0.000 2.825", "Ga 2.188 -3.794 -0.001", "Ga 4.380 0.003 -0.001", "Ga -2.188 -3.795 -0.001", "Ga -4.380 0.004 -0.002", "Ga -2.192 3.792 -0.002", "Ga 2.193 3.792 -0.001", "Ga -2.190 -1.265 3.581", "Ga 0.001 2.530 3.581", "Ga 2.193 1.267 -3.580", "Ga 2.191 -1.264 3.581", "Ga 0.000 -2.532 -3.580", "Ga -2.193 1.267 -3.581"]}, "run_times": ["r²SCAN relaxation of the perfect crystal, in the DFT code (2 atoms): 9 s on 8 vCPUs (AMD EPYC).", "r²SCAN relaxation of a fault, with single points of it and of the perfect crystal, in the DFT code (16 atoms): 70 s on 16 vCPUs (AMD EPYC).", "a search of a guest's sites and forms on the learned potential PET-MAD (192 atoms): 118 s on 16 vCPUs (AMD EPYC).", "r²SCAN runs of the wide cell without a guest, in the DFT code, 2 runs (192 atoms): 78 to 234 s each on 16 vCPUs (AMD EPYC, Intel Xeon).", "r²SCAN relaxation and single point of a guest at one site, in the DFT code, 5 runs (192 atoms): 470 to 1,622 s each on 16 vCPUs (AMD EPYC, Intel Xeon).", "HSE06 single points on r²SCAN's structures, in the DFT code (192 atoms): 74 s on one H100.", "PBEsol search for the perfect crystal's volume, in the DFT code (2 atoms): 5 s on 8 vCPUs (AMD EPYC).", "PBEsol single points on r²SCAN's structures, in the DFT code, 3 runs (192 atoms): 388 to 991 s each on 16 vCPUs (Intel Xeon)."]}